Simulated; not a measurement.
{"formula": "Sr4Hf3ZrO12", "space_group": "P-1", "property": "band gap", "method": {"name": "HSE06, without phonons or spin–orbit coupling, but for the values that name the coupling", "program": "dft"}, "notes": ["Whether the gap is direct is left open, since the calculated cell is nearly 2 copies of a smaller one, whose bands it folds together.", "The change that spin–orbit coupling makes to the gap is from HSE06 made self-consistent with it."], "structure": {"cell": {"a": 5.775, "b": 5.808, "c": 8.176, "alpha": 89.99, "beta": 89.99, "gamma": 90}, "sites": [["Sr", "2i", 0.0059, 0.4725, 0.2493], ["Sr", "2i", 0.4941, 0.9727, 0.2493], ["Hf", "1a", 0, 0, 0], ["Hf", "1b", 0, 0, 0.5], ["Hf", "1e", 0.5, 0.5, 0], ["Zr", "1h", 0.5, 0.5, 0.5], ["O", "2i", 0.0701, 0.9843, 0.7501], ["O", "2i", 0.2139, 0.716, 0.4629], ["O", "2i", 0.2184, 0.7185, 0.0368], ["O", "2i", 0.2816, 0.2184, 0.0371], ["O", "2i", 0.284, 0.2142, 0.4627], ["O", "2i", 0.4291, 0.4836, 0.7511]], "relaxed_in": "r²SCAN", "starting_structure": "a guess, made by putting other elements into another crystal's structure, and relaxing or resizing it with learned potentials"}, "values": {"band_gap_eV": 5.66, "gap_type": null, "least_direct_gap_eV": null, "band_gap_with_spin_orbit_eV": 5.61}, "ground_state": {"method": "r²SCAN", "program": "dft", "energy_above_hull_meV_per_atom": 0, "band_gap_eV": 4.61, "band_gap_with_spin_orbit_eV": 4.54, "magnetic_order": "none"}, "notes_on_the_results": {"on_the_method": {"known_error": "In our tests on crystals other than halides to which it gave 4 to 6 eV, HSE06 missed 14 measured band gaps by 0.4 eV on average, nearly always too narrow, and 28 edges of absorption by as much, either way."}}, "run_times": {"this_property": ["HSE06 single point with band energies, 2 runs (20 atoms): 22 s (18 k-points, bands at 1 k-point) and 36 s (24 k-points, bands at 5 k-points) on 16 vCPUs (AMD EPYC).", "HSE06+SOC single point with band energies (20 atoms, 18 k-points, bands at 1 k-point): 1.8 min on 32 vCPUs (AMD EPYC).", "Together these used 72 vCPU-minutes."]}}